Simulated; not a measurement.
{"material": "amorphous Ge₃₉Si₁₃Se₄₈", "family": "chalcogenide glasses", "design": {"Ge": 39, "As": 0, "Sb": 0, "Si": 13, "Ga": 0, "chalcogens": {"Se": 100}}, "nominal_atomic_percent": {"Ge": 39, "Si": 13, "Se": 48.0}, "method": "One small cell of this glass, which a learned potential quenched from the melt. r²SCAN-D3 in the DFT code relaxed the atoms without spin, in a cell whose volume the potential had set, and HSE06 was run on the result. A gap lies between a cell's highest filled and lowest empty levels at Γ. The gap without tail states leaves about four orbitals per hundred atoms out of each band. The formation energy is from the elements' crystals, with no correction. The quench is many orders of magnitude faster than any real melt's, and the glass has no hydrogen or pores, so a deposited film may be denser or lighter. This composition may crystallise or unmix when it is really melted. In tests r²SCAN-D3 lowered the potential's resting cells by 20 to 75 meV/atom, so the potential's structures are approximate.", "check_against_measurements": "None of these values has been checked against measurements.", "atoms_in_the_cell": {"Ge": 31, "Se": 38, "Si": 10}, "shows_crystalline_order": false, "formation_energy_ev_per_atom": -0.131, "r2scan_gap_ev": 0.729, "r2scan_gap_without_tail_states_ev": 1.546, "hse06_gap_ev": 1.035, "hse06_gap_without_tail_states_ev": 1.916, "relaxation": {"converged": true, "steps": 15, "energy_change_ev": -3.248, "largest_force_left_ev_per_angstrom": 0.058}, "structure_from_the_learned_potential": {"cubic_cell_side_angstrom": 12.968, "positions_angstrom": {"Ge": [[4.775, 8.507, 6.157], [4.056, 7.85, 10.243], [11.597, 1.372, 6.83], [0.424, 5.262, 11.338], [6.479, 10.115, 11.999], [6.934, 9.151, 5.156], [9.033, 10.546, 12.898], [8.866, 4.788, 3.89], [8.508, 11.242, 2.283], [4.478, 3.821, 12.034], [11.353, 4.113, 9.992], [10.346, 10.89, 3.962], [9.302, 1.583, 0.37], [2.423, 6.896, 11.898], [10.003, 12.412, 7.297], [0.392, 11.227, 8.278], [11.507, 11.15, 12.678], [8.199, 6.1, 8.501], [4.326, 6.86, 7.994], [6.953, 3.081, 6.501], [10.485, 8.296, 4.367], [10.018, 9.154, 9.806], [5.933, 0.017, 0.714], [8.56, 10.255, 6.74], [0.942, 5.956, 2.626], [11.56, 8.324, 1.923], [6.412, 10.211, 3.023], [1.071, 10.719, 5.837], [6.542, 6.796, 0.364], [6.54, 2.299, 10.138], [11.32, 3.745, 7.501]], "Se": [[9.559, 8.245, 0.487], [12.124, 10.798, 2.113], [6.546, 12.725, 5.693], [4.917, 0.686, 9.131], [7.74, 0.766, 2.485], [2.007, 3.731, 2.629], [2.004, 4.083, 6.238], [6.455, 7.771, 10.944], [3.305, 7.316, 4.627], [12.18, 7.959, 10.382], [12.469, 1.182, 4.612], [12.724, 1.304, 1.324], [7.517, 0.588, 11.804], [1.62, 12.877, 11.461], [12.259, 5.063, 0.598], [9.111, 4.84, 10.477], [0.401, 7.101, 7.07], [9.126, 4.497, 6.574], [1.876, 3.197, 11.78], [10.122, 8.51, 7.356], [8.232, 7.369, 4.063], [6.329, 4.157, 4.022], [7.054, 10.552, 8.677], [4.054, 5.864, 0.476], [3.477, 10.669, 6.694], [4.736, 2.268, 1.172], [0.804, 0.744, 7.95], [11.993, 5.246, 4.109], [8.435, 1.045, 8.464], [5.521, 8.987, 1.12], [5.898, 4.969, 8.127], [1.55, 8.672, 0.327], [4.299, 11.378, 3.069], [3.754, 10.247, 10.332], [3.227, 1.159, 5.166], [8.192, 3.846, 0.716], [11.087, 1.772, 10.944], [11.12, 11.481, 9.351]], "Si": [[1.533, 10.839, 10.396], [0.099, 9.533, 11.734], [4.382, 12.176, 5.176], [12.873, 5.034, 6.193], [0.756, 3.294, 0.833], [2.482, 6.302, 6.519], [12.433, 0.37, 12.208], [1.232, 0.178, 5.695], [6.619, 12.699, 8.028], [6.714, 2.91, 2.145]]}}, "structure_relaxed_by_dft": {"cubic_cell_side_angstrom": 12.968, "positions_angstrom": {"Ge": [[4.72, 8.36, 6.128], [4.082, 7.933, 10.352], [11.539, 1.421, 7.017], [0.867, 5.305, 11.087], [6.775, 10.434, 11.435], [6.944, 8.962, 5.149], [9.14, 10.209, 12.8], [8.672, 4.85, 4.041], [8.733, 10.859, 2.249], [4.758, 3.771, 12.281], [11.24, 4.198, 10.089], [10.615, 11.409, 3.681], [9.245, 1.982, 0.717], [2.654, 6.875, 12.121], [9.891, 12.383, 7.257], [0.452, 11.301, 8.256], [11.532, 11.081, 12.584], [7.956, 6.196, 8.455], [3.994, 6.891, 8.024], [6.344, 3.219, 6.541], [9.877, 8.776, 3.912], [10.208, 8.859, 9.898], [6.197, 0.075, 0.837], [9.176, 9.587, 6.271], [0.609, 5.993, 2.53], [11.603, 8.185, 2.101], [6.47, 10.221, 3.035], [1.059, 10.699, 5.793], [6.69, 7.19, 0.477], [6.772, 2.343, 10.235], [11.074, 3.897, 7.525]], "Se": [[9.933, 7.974, 0.312], [12.3, 10.728, 1.96], [6.62, 12.458, 5.978], [4.976, 0.656, 9.391], [7.755, 1.059, 2.775], [2.009, 3.789, 2.7], [1.588, 4.177, 6.371], [6.471, 7.897, 10.913], [3.401, 7.101, 4.604], [12.492, 7.854, 10.204], [12.586, 1.299, 4.776], [12.882, 1.295, 1.199], [7.8, 0.776, 12.0], [1.748, 12.816, 11.514], [12.496, 5.001, 0.322], [8.892, 4.88, 10.349], [0.098, 7.304, 6.406], [8.744, 4.471, 6.655], [2.281, 3.195, 11.82], [9.964, 7.672, 7.68], [7.894, 7.254, 3.539], [5.941, 4.291, 4.15], [7.335, 10.56, 8.921], [4.387, 5.919, 0.637], [3.489, 10.56, 6.68], [4.71, 2.181, 1.295], [0.755, 0.841, 8.131], [11.608, 4.926, 3.858], [8.393, 1.199, 8.43], [5.425, 9.205, 1.161], [4.96, 4.657, 8.08], [1.676, 8.746, 0.35], [4.547, 11.693, 3.146], [3.786, 10.307, 10.157], [3.317, 1.153, 5.444], [7.87, 4.148, 0.926], [11.164, 1.555, 10.697], [11.121, 11.257, 9.124]], "Si": [[1.558, 10.848, 10.39], [0.22, 9.459, 11.677], [4.48, 12.176, 5.33], [12.47, 5.117, 5.962], [1.013, 3.254, 0.815], [2.189, 6.378, 6.439], [12.514, 0.361, 12.084], [1.276, 0.201, 5.895], [6.683, 12.644, 8.323], [6.582, 2.985, 2.377]]}}, "run_times": ["a learned potential's quench at 0.5 K/ps in LAMMPS, 4 melts to a run, 4 runs (400 atoms): 4,864 to 7,209 s each on 4 vCPUs (AMD EPYC, Intel Xeon).", "a learned potential's quench of 6 small cells in LAMMPS (79 atoms): 254 s on 4 vCPUs (AMD EPYC).", "r²SCAN-D3 relaxation, 6 runs (79 to 81 atoms): 63 to 226 s each on 16 vCPUs (AMD EPYC, Intel Xeon).", "r²SCAN-D3 single point, 6 runs (79 to 81 atoms): 9 to 20 s each on 16 vCPUs (AMD EPYC, Intel Xeon).", "HSE06 single point, 6 runs (79 to 81 atoms): 21 to 48 s each on 16 vCPUs (AMD EPYC, Intel Xeon)."]}